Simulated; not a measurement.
{"material": "amorphous Si₅₈Al₂₃Mg₁₉ oxide", "family": "silicate, aluminate and oxynitride glasses", "design": {"Al": 23, "Mg": 19, "Sr": 0, "La": 0, "Y": 0, "Sc": 0, "Ta": 0, "Ti": 0, "nitrogen": 0}, "nominal_atomic_percent": {"Si": 21.52, "Al": 8.53, "Mg": 7.05, "O": 62.89}, "method": "One small cell of this glass, which a learned potential quenched from the melt. r²SCAN in the DFT code relaxed the atoms without spin, in a cell whose volume the potential had set, and HSE06 was run on the result. A gap lies between a cell's highest filled and lowest empty levels at Γ, so tail and defect states count. The formation energy is from the elements' crystals and O₂ and N₂ molecules, with no correction. The quench is many orders of magnitude faster than any real melt's, and the glass has no hydrogen or pores, so a deposited film may be denser or lighter. This composition may crystallise or unmix when it is really melted.", "check_against_measurements": "None of these values has been checked against measurements.", "atoms_in_the_cell": {"Al": 6, "Mg": 6, "O": 49, "Si": 17}, "shows_crystalline_order": false, "formation_energy_ev_per_atom": -2.948, "r2scan_gap_ev": 4.695, "hse06_gap_ev": 5.798, "relaxation": {"converged": true, "steps": 5, "energy_change_ev": -0.069, "largest_force_left_ev_per_angstrom": 0.045}, "structure_from_the_learned_potential": {"cubic_cell_side_angstrom": 10.201, "positions_angstrom": {"Al": [[4.59, 0.321, 4.447], [7.435, 9.042, 0.217], [4.513, 5.113, 7.009], [10.164, 2.231, 7.392], [7.056, 5.484, 3.898], [5.508, 6.71, 0.446]], "Mg": [[6.194, 7.674, 5.847], [9.845, 8.42, 5.706], [9.069, 0.362, 2.713], [2.258, 9.063, 3.415], [10.198, 4.753, 9.296], [7.852, 3.804, 1.438]], "O": [[8.895, 9.448, 1.066], [0.971, 3.075, 8.647], [7.963, 7.871, 6.558], [3.118, 4.383, 7.785], [10.177, 7.245, 1.491], [8.772, 1.433, 8.102], [10.115, 8.096, 7.745], [4.515, 9.661, 7.844], [2.519, 8.099, 7.914], [4.204, 5.898, 1.233], [4.683, 6.987, 6.909], [6.272, 8.097, 1.364], [4.482, 9.035, 3.311], [5.742, 4.591, 8.126], [2.666, 3.806, 0.229], [5.241, 1.587, 3.43], [7.373, 3.033, 9.634], [8.953, 9.892, 4.828], [5.994, 9.704, 5.462], [6.178, 7.085, 3.904], [1.158, 7.841, 4.477], [0.628, 5.443, 3.167], [8.285, 5.874, 2.742], [4.695, 4.514, 5.345], [2.759, 0.397, 4.438], [6.736, 5.439, 0.224], [2.549, 5.618, 4.772], [7.105, 9.567, 3.251], [3.993, 1.351, 6.183], [10.151, 6.02, 5.662], [7.854, 7.817, 9.275], [7.881, 1.977, 2.334], [6.581, 3.938, 3.207], [1.058, 8.868, 9.966], [2.444, 3.021, 4.888], [6.028, 1.654, 7.839], [8.824, 5.735, 7.871], [1.087, 6.273, 9.242], [7.326, 1.694, 4.815], [7.615, 5.28, 5.523], [9.57, 4.641, 0.928], [5.114, 3.522, 0.501], [6.957, 0.353, 9.807], [0.802, 9.709, 2.307], [3.578, 3.99, 2.805], [4.787, 7.631, 9.409], [3.445, 1.879, 8.665], [9.507, 3.591, 6.529], [1.172, 1.316, 6.476]], "Si": [[1.097, 6.226, 4.502], [9.721, 5.81, 2.041], [8.601, 7.396, 7.945], [4.127, 8.087, 8.05], [4.525, 1.075, 7.729], [8.975, 5.062, 6.328], [6.68, 2.32, 3.421], [6.157, 4.161, 9.589], [7.352, 1.545, 8.824], [5.954, 8.42, 2.959], [7.394, 0.064, 4.787], [3.857, 4.327, 1.239], [2.435, 1.562, 5.541], [1.201, 7.753, 8.766], [0.189, 8.796, 1.128], [3.396, 4.26, 4.408], [2.6, 3.305, 8.856]]}}, "structure_relaxed_by_dft": {"cubic_cell_side_angstrom": 10.201, "positions_angstrom": {"Al": [[4.602, 0.329, 4.454], [7.431, 9.05, 0.213], [4.481, 5.112, 7.013], [10.167, 2.241, 7.384], [7.052, 5.471, 3.897], [5.512, 6.695, 0.451]], "Mg": [[6.191, 7.67, 5.86], [9.849, 8.372, 5.704], [9.087, 0.373, 2.696], [2.262, 9.065, 3.407], [0.026, 4.763, 9.308], [7.85, 3.824, 1.44]], "O": [[8.892, 9.462, 1.059], [0.959, 3.076, 8.647], [7.966, 7.879, 6.56], [3.088, 4.393, 7.788], [10.164, 7.245, 1.488], [8.765, 1.424, 8.08], [10.122, 8.086, 7.743], [4.535, 9.669, 7.869], [2.522, 8.106, 7.932], [4.197, 5.901, 1.237], [4.675, 7.006, 6.913], [6.27, 8.094, 1.367], [4.484, 9.03, 3.322], [5.715, 4.612, 8.14], [2.632, 3.846, 0.229], [5.273, 1.578, 3.442], [7.364, 3.039, 9.624], [8.968, 9.863, 4.83], [6.015, 9.699, 5.461], [6.181, 7.087, 3.907], [1.166, 7.831, 4.458], [0.631, 5.435, 3.147], [8.282, 5.842, 2.739], [4.678, 4.509, 5.349], [2.767, 0.396, 4.438], [6.732, 5.417, 0.241], [2.539, 5.612, 4.775], [7.106, 9.577, 3.246], [4.007, 1.346, 6.184], [10.131, 6.038, 5.638], [7.867, 7.818, 9.279], [7.892, 1.979, 2.321], [6.594, 3.918, 3.216], [1.042, 8.866, 9.971], [2.451, 3.019, 4.899], [6.019, 1.675, 7.835], [8.837, 5.739, 7.873], [1.116, 6.272, 9.257], [7.381, 1.676, 4.81], [7.601, 5.298, 5.53], [9.574, 4.638, 0.916], [5.085, 3.522, 0.484], [6.94, 0.357, 9.796], [0.795, 9.701, 2.308], [3.574, 3.994, 2.805], [4.794, 7.62, 9.413], [3.44, 1.896, 8.664], [9.509, 3.599, 6.511], [1.174, 1.316, 6.469]], "Si": [[1.087, 6.216, 4.484], [9.72, 5.798, 2.025], [8.61, 7.397, 7.948], [4.129, 8.097, 8.065], [4.518, 1.087, 7.741], [8.974, 5.071, 6.329], [6.715, 2.304, 3.429], [6.14, 4.157, 9.589], [7.34, 1.555, 8.813], [5.963, 8.423, 2.962], [7.413, 0.05, 4.79], [3.841, 4.331, 1.232], [2.449, 1.557, 5.547], [1.2, 7.75, 8.783], [0.175, 8.795, 1.128], [3.384, 4.26, 4.402], [2.585, 3.314, 8.866]]}}, "run_times": ["a learned potential's quench at 7 K/ps in LAMMPS, 4 melts to a run, 4 runs (399 atoms): 3,526 to 3,599 s each on 4 vCPUs (AMD EPYC).", "a learned potential's quench of 6 small cells in LAMMPS (78 atoms): 188 s on 4 vCPUs (AMD EPYC).", "r²SCAN relaxation, 6 runs (78 to 81 atoms): 26 to 82 s each on 16 vCPUs (Intel Xeon).", "r²SCAN single point, 6 runs (78 to 81 atoms): 6 to 16 s each on 16 vCPUs (Intel Xeon).", "HSE06 single point, 6 runs (78 to 81 atoms): 19 to 39 s each on 16 vCPUs (Intel Xeon)."]}